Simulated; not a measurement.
{"formula": "Ca3Ni2", "space_group": "R-3", "property": "plasma frequency and Fermi velocity", "method": {"name": "r²SCAN", "program": "The DFT code and BoltzTraP2 26.3.1", "known_error": "In our tests on 28 metals, its plasma frequencies missed the measured ones by 13% in the median and were mostly too high, most of all in the magnets Fe and FeSn, at 1.7 and 2.6 times the measured."}, "notes": ["BoltzTraP2 interpolated the bands from 332 irreducible k-points. The sums over the Fermi surface are at 300 K, without spin–orbit coupling. The plasma frequency is Drude's, unscreened. All electrons are taken to have one mean free path λ, which isn't calculated. Correlations that make electrons heavier are left out."], "values": {"plasma_frequency_eV": 2.22, "rms_fermi_velocity_1e5_m_per_s": 3.17, "resistivity_times_mean_free_path_1e-16_ohm_m2": 33.3, "lowest_plasma_frequency_eV": 1.9, "highest_plasma_frequency_eV": 2.75, "resistivity_times_mean_free_path_along_best_axis_1e-16_ohm_m2": 23.3, "resistivity_times_mean_free_path_along_worst_axis_1e-16_ohm_m2": 42.3}, "structure": {"cell": {"a": 8.919, "c": 16.074}, "sites": [["Ca", "3a", 0, 0, 0], ["Ca", "6c", 0, 0, 0.209], ["Ca", "18f", 0.0248, 0.2673, 0.594], ["Ni", "18f", 0.022, 0.5886, 0.5572]], "relaxed_in": "r²SCAN", "starting_structure": "a guess, made by putting other elements into another crystal's structure, and relaxing or resizing it with learned potentials"}, "ground_state": {"method": "r²SCAN", "program": "dft", "energy_above_hull_meV_per_atom": 83, "magnetic_order": "none"}, "notes_on_the_results": {"notes": ["The plasma frequency is 1.90 eV in the ab plane and 2.75 along c, with a root mean square of 2.22. On their own k-mesh, these sums have 0.46 states per eV and atom at the Fermi level.", "The resistivity times λ is 42.3 × 10⁻¹⁶ Ω m² in the ab plane and 23.3 along c, with a harmonic mean of 33.3.", "The remaining notes are on the crystal's structure and ground state.", "The crystal lies 83 meV per atom above another structure of this formula, one from our own calculations in space group C2/m."]}, "run_times": {"this_property": ["r²SCAN single point with band energies, 5 runs (15 atoms, 162 k-points): from 24 s (bands at 44 k-points) to 1.9 min (bands at 320 k-points) on 16 vCPUs (Intel Xeon), summing to 5.5 min.", "BoltzTraP2, band interpolation and Boltzmann transport, 3 runs (15 atoms, 7 bands): from 3 s (44 irreducible k-points) to 3 s (332 irreducible k-points) on 4 vCPUs (AMD EPYC), summing to 9 s.", "Together these used 89 vCPU-minutes."]}}